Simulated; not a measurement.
{"property": "local vibrational modes of a defect", "host": "α-quartz SiO₂", "formula": "SiO2", "defect": "C on a site of O paired with an interstitial Na", "symbol": "C_O–Na_i", "charge": "-1", "space_group_of_the_host": "P3_221", "series": ["Local modes of C on a site of O paired with another defect, in α-quartz SiO₂", "Local modes of C_O–Na_i in α-quartz SiO₂, by charge", "Local modes of C_O–Na_i(-1) across hosts"], "method": "Every value is calculated by DFT, and not measured, in the plane-wave PAW program VASP 6.6.1, and is in the meta-GGA r²SCAN unless it's under another method's name. The cell has 72 sites, on the lattice of r²SCAN in our DFT code, with one mean-value k-point, a cutoff of 500 eV and the PAW files C_GW_new, Na_pv, O_GW_new and Si. Its charge has a uniform background, and its forces no correction for that. Each run began with a rough one in PBEsol, from neutral atoms, whose mismatch in charge can set off a BRMIX warning there. The form and spin that it starts from were the lowest at this charge in HSE06, in a search of many sites, shapes and spins in our DFT code, on an earlier build, in which this charge is stable for some Fermi levels. That leaves out states whose carrier spreads into the host's bands. Such a search misses a lower form in about 4% of cases. r²SCAN relaxed that start, and moved the light atom (C#1) by ±0.02 Å along three axes. The other force constants began as the perfect supercell's in r²SCAN, with guessed springs for new bonds. Those that a local mode needs were then calculated, by further moves along it, until at least 95% of it lay along calculated moves. That analysis is by our own code. To compare methods, the screened hybrid HSE06 and the GGAs PBEsol and RPBE were each set to relax the defect in that cell, and to move one light atom there along its stiffest axis. All keep that one lattice. Each method's own would change its values. There is no dispersion term, spin–orbit coupling, temperature or zero-point expansion of the lattice.", "lab_check": "For modes of heavier atoms, r²SCAN passed a check against 45 measured lines in semiconductors, with none in an oxide. It found no mode for one. Its harmonic values of the rest were 2.0% off on average and 9% at worst, and its changes between defects in one host were 8% off, with the right sign in 269 of the 270 that were over 3%. HSE06 was about 2% off, and PBEsol and RPBE 3 to 4% too low. Over both H and heavier atoms, 45 isotope shifts were 4.6% off. Most of the measured lines were read in abstracts, reviews and tables, and no mode in a gap of the host's bands was among them.", "known_error": "In 95 defects in oxides, nitrides and other crystals with wide gaps, a cell of about twice this size changed local modes by 0.5% on average and 2.6% at most, but for one that relaxed otherwise. A 2×2×2 k-mesh changed those of about 120 defects by 0.2% on average and 3% at most. Harder PAW files at 950 eV changed 115 defects' modes by 0.5% on average and 7% at most. Moving every atom changed three defects' by at most 0.2%. A mode near a band's edge can count as local in one cell and not in another, and one can be missed if it's weakly localised, above all in a gap, or if it lies mostly on a displaced neighbour. Under 1,000 cm⁻¹ HSE06's values, which come from its forces, are now and then rough. ", "definitions": "A local mode here lies outside the perfect crystal's phonon bands (over 1% above their top, or in a gap and 2.5% clear of them), and has at least 30% of its kinetic energy on the light atoms and their neighbours. The defect's other atoms may have modes of their own, which are given apart, and only where they were calculated and lie over 2% above the bands. The point group is that of the atoms within about 3 Å of the defect, to 0.05 Å. Modes that it makes degenerate are given as one, at their mean, since the cell's shape and its k-points can split them, and can lower the point group too. Wavenumbers are harmonic unless they're called anharmonic, and are for each element's commonest isotope. Whether a mode shows in infrared absorption or Raman scattering isn't calculated. A light atom's force constants and own wavenumbers are with every other atom held, along its three principal axes, and aren't lines of a spectrum. Its quartiles are those of the wavenumbers among which its kinetic energy along that axis is shared once all atoms move. Inside the host's bands these are rough, since they rest mostly on the perfect crystal's force constants, and are no sharp lines. A small v is a vacancy.", "structure_in_r²SCAN": {"shape": "One Si lies between the sites, with 3 O at 1.62 to 1.67 Å and 1 C at 1.75 Å. One C lies 0.42 Å from a 2-fold site of O, with 3 Si at 1.75 Å. One Na lies between the sites, with 7 O at 2.14 to 2.75 Å and 1 Si at 2.72 Å. A 4-fold site of Si is empty, 1.45 Å from the Si, 3.20 Å from the C and 2.03 Å from the Na.", "point_group": "C1", "atoms_Å": {"C#1": "0.000 0.000 0.000", "Si#2": "-0.932 0.373 -1.433", "Si#3": "0.570 -1.589 0.462", "Si#4": "0.352 1.235 1.191", "Na#5": "0.598 4.237 1.529"}, "largest_force_left_eV/Å": 0.008}, "electrons_in_r²SCAN": {"net_spin_μB": 0, "least_gap_within_one_spin_at_the_k_point_eV": 4.21, "energies_of_other_net_spins_above_it_unrelaxed_eV": {"2 μB": 4.71}}, "top_of_the_host's_phonon_bands_in_r²SCAN": "1226 cm⁻¹, from the force constants of a perfect cell of 144 sites. Those lack the long-range field of the longest longitudinal optical waves, which may lie higher, or in a gap. Without that field a gap among the optical bands can also close, and a mode in it then isn't listed.", "local_modes": "In r²SCAN none was found about C#1, whose motion is shared among the host's own modes, or only weakly localised.", "light_atoms_in_r²SCAN": [{"atom": "C#1", "neighbours_Å": {"Si#2": 1.75, "Si#3": 1.75, "Si#4": 1.752}, "principal_axes": [{"axis": "-0.50 0.49 -0.72", "force_constant_eV/Å²": 48.2, "own_wavenumber_cm⁻¹": 1045, "quartiles_cm⁻¹": [1080, 1110, 1150]}, {"axis": "-0.10 -0.85 -0.51", "force_constant_eV/Å²": 41.2, "own_wavenumber_cm⁻¹": 966, "quartiles_cm⁻¹": [1000, 1040, 1070]}, {"axis": "0.86 0.19 -0.47", "force_constant_eV/Å²": 6.92, "own_wavenumber_cm⁻¹": 396, "quartiles_cm⁻¹": [240, 410, 470]}]}], "own_wavenumber_of_C#1_along_its_stiffest_axis": {"by_method_cm⁻¹": {"r²SCAN": 1045, "HSE06": 1055, "PBEsol": 1026, "RPBE": 1029}, "methods'_range_as_%_of_their_mean": 2.8}, "bonds_by_method_Å": {"mean from C#1 to Si#2, Si#3 and Si#4": {"r²SCAN": 1.75, "HSE06": 1.748, "PBEsol": 1.754, "RPBE": 1.754}}, "host_crystal": {"primitive_cell_Å": ["4.9192 0.0000 0.0000", "-2.4596 4.2602 0.0000", "0.0000 0.0000 5.4160"], "supercell_matrices": {"72 sites": [[-1, -2, -1], [1, 2, -1], [2, 0, -1]]}}, "run_times": ["r²SCAN relaxation, force constants and local modes, in VASP, in the small cell (73 atoms): 2,904 s on 16 vCPUs (AMD EPYC).", "HSE06 relaxation and displacements, in VASP, in the small cell (73 atoms): 2,104 s on 16 vCPUs (Intel Xeon).", "PBEsol relaxation and displacements, in VASP, in the small cell (73 atoms): 364 s on 16 vCPUs (AMD EPYC).", "RPBE relaxation and displacements, in VASP, in the small cell (73 atoms): 438 s on 16 vCPUs (AMD EPYC).", "r²SCAN single point at another spin, in VASP, in the small cell (73 atoms): 188 s on 16 vCPUs (AMD EPYC)."]}